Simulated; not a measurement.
{"property": "local vibrational modes of a defect", "host": "4H-SiC", "formula": "SiC", "defect": "Si on a site of C paired with Si on a site of C", "symbol": "Si_C–Si_C", "charge": "+2", "space_group_of_the_host": "P6_3mc", "series": ["Local modes of Si on a site of C paired with another defect, in 4H-SiC", "Local modes of Si_C–Si_C in 4H-SiC, by charge", "Local modes of Si_C–Si_C(+2) across hosts"], "method": "Every value is calculated by DFT, and not measured, in the plane-wave PAW program VASP 6.6.1, and is in the meta-GGA r²SCAN unless it's under another method's name. The cell has 96 sites, on the lattice of r²SCAN in our DFT code, with one mean-value k-point, a cutoff of 500 eV and the PAW files C_GW_new and Si. Its charge has a uniform background, and its forces no correction for that. Each run began with a rough one in PBEsol, from neutral atoms, whose mismatch in charge can set off a BRMIX warning there. The form and spin that it starts from were the lowest at this charge in HSE06, in a search of many sites, shapes and spins in our DFT code, on an earlier build, in which this charge is stable for some Fermi levels. That leaves out states whose carrier spreads into the host's bands. Such a search misses a lower form in about 4% of cases. r²SCAN relaxed that start, and moved the light atom (Si#1) by ±0.02 Å along three axes. The other force constants began as the perfect supercell's in r²SCAN, with guessed springs for new bonds. Those that a local mode needs were then calculated, by further moves along it, until at least 95% of it lay along calculated moves. That analysis is by our own code. To compare methods, the screened hybrid HSE06 and the GGAs PBEsol and RPBE were each set to relax the defect in that cell, and to move it there along the highest of those modes, up to three (only the highest of a degenerate set), allowing for a small change in their shape. All keep that one lattice. Each method's own would change its values. There is no dispersion term, spin–orbit coupling, temperature or zero-point expansion of the lattice.", "lab_check": "For modes of heavier atoms, r²SCAN passed a check against 45 measured lines in semiconductors, with none in an oxide. It found no mode for one. Its harmonic values of the rest were 2.0% off on average and 9% at worst, and its changes between defects in one host were 8% off, with the right sign in 269 of the 270 that were over 3%. HSE06 was about 2% off, and PBEsol and RPBE 3 to 4% too low. Over both H and heavier atoms, 45 isotope shifts were 4.6% off. Most of the measured lines were read in abstracts, reviews and tables, and no mode in a gap of the host's bands was among them.", "known_error": "In 95 defects in oxides, nitrides and other crystals with wide gaps, a cell of about twice this size changed local modes by 0.5% on average and 2.6% at most, but for one that relaxed otherwise. A 2×2×2 k-mesh changed those of about 120 defects by 0.2% on average and 3% at most. Harder PAW files at 950 eV changed 115 defects' modes by 0.5% on average and 7% at most. Moving every atom changed three defects' by at most 0.2%. A mode near a band's edge can count as local in one cell and not in another, and one can be missed if it's weakly localised, above all in a gap, or if it lies mostly on a displaced neighbour. Under 1,000 cm⁻¹ HSE06's values, which come from its forces, are now and then rough. ", "definitions": "A local mode here lies outside the perfect crystal's phonon bands (over 1% above their top, or in a gap and 2.5% clear of them), and has at least 30% of its kinetic energy on the light atoms and their neighbours. The defect's other atoms may have modes of their own, which are given apart, and only where they were calculated and lie over 2% above the bands. The point group is that of the atoms within about 3 Å of the defect, to 0.05 Å. Modes that it makes degenerate are given as one, at their mean, since the cell's shape and its k-points can split them, and can lower the point group too. Wavenumbers are harmonic unless they're called anharmonic, and are for each element's commonest isotope. Whether a mode shows in infrared absorption or Raman scattering isn't calculated. A light atom's force constants and own wavenumbers are with every other atom held, along its three principal axes, and aren't lines of a spectrum. Its quartiles are those of the wavenumbers among which its kinetic energy along that axis is shared once all atoms move. Inside the host's bands these are rough, since they rest mostly on the perfect crystal's force constants, and are no sharp lines. A small v is a vacancy.", "structure_in_r²SCAN": {"shape": "One Si lies on a 4-fold site of C, with 5 Si at 2.17 to 2.52 Å. One Si lies on a 4-fold site of C, with 5 Si at 2.18 to 2.52 Å. Those two atoms are 2.52 Å apart.", "point_group": "Cs", "atoms_Å": {"Si#1": "0.000 0.000 0.000", "Si#2": "-1.876 -0.774 0.790", "Si#3": "-0.069 0.266 -2.163", "Si#4": "1.883 -0.347 1.045", "Si#5": "-0.017 2.205 0.779", "Si#6": "1.264 -2.185 0.003", "Si#7": "-0.359 -3.393 0.784", "Si#8": "1.452 -2.370 -2.160"}, "largest_force_left_eV/Å": 0.008}, "electrons_in_r²SCAN": {"net_spin_μB": 0, "least_gap_within_one_spin_at_the_k_point_eV": 1.21, "energies_of_other_net_spins_above_it_unrelaxed_eV": {"2 μB": 1.14}}, "top_of_the_host's_phonon_bands_in_r²SCAN": "956 cm⁻¹, from the force constants of a perfect cell of 160 sites. Those lack the long-range field of the longest longitudinal optical waves, which may lie higher, or in a gap. Without that field a gap among the optical bands can also close, and a mode in it then isn't listed.", "local_modes": [{"r²SCAN_wavenumber_cm⁻¹": 669, "degeneracy": 1, "lies": "in the gap between the host's phonon bands, from 627 to 740 cm⁻¹", "shares_of_its_kinetic_energy": {"Si#1": 0.25, "Si#4": 0.2, "Si#6": 0.2, "Si#7": 0.1, "Si#3": 0.08}, "moves_for_a_longest_of_1": {"Si#1": "-0.74 0.02 -0.68", "Si#2": "0.24 0.13 -0.06", "Si#3": "0.04 -0.03 0.56", "Si#4": "0.66 0.32 0.52", "Si#5": "-0.02 0.09 0.02", "Si#6": "-0.54 -0.70 -0.13", "Si#7": "0.48 0.32 -0.23", "Si#8": "0.01 0.01 0.10"}, "changes_of_bonds_with_those_moves": {"Si#1–Si#2": -0.65, "Si#1–Si#3": -1.26, "Si#1–Si#4": 1.74, "Si#1–Si#5": 0.29, "Si#1–Si#6": 0.72}, "direction_of_Si#1's_move": "47° from the c axis", "isotopes_in_r²SCAN": [{"change": "³⁰Si in place of ²⁸Si at Si#1", "wavenumber_cm⁻¹": 665, "shift_cm⁻¹": -3.9}], "by_method_cm⁻¹": {"r²SCAN": 669, "HSE06": 667, "PBEsol": 648, "RPBE": 655}, "methods'_range_as_%_of_their_mean": 3.2}, {"r²SCAN_wavenumber_cm⁻¹": 664, "degeneracy": 1, "lies": "in the gap between the host's phonon bands, from 627 to 740 cm⁻¹", "motion": "It's mostly a motion of other atoms, with under a tenth of its kinetic energy on Si#1.", "shares_of_its_kinetic_energy": {"Si#6": 0.35, "Si#8": 0.18, "Si#7": 0.16, "Si#1": 0.07, "Si#3": 0.04}, "moves_for_a_longest_of_1": {"Si#1": "-0.03 -0.10 0.43", "Si#2": "0.17 0.11 -0.06", "Si#3": "0.02 0.04 -0.35", "Si#4": "-0.11 -0.06 -0.16", "Si#6": "-0.46 -0.19 0.87", "Si#7": "0.53 0.34 -0.25", "Si#8": "0.09 -0.03 -0.71"}, "changes_of_bonds_with_those_moves": {"Si#1–Si#2": -0.43, "Si#1–Si#3": 0.8, "Si#1–Si#4": -0.36, "Si#1–Si#6": -0.14}, "isotopes_in_r²SCAN": [{"change": "³⁰Si in place of ²⁸Si at Si#1", "wavenumber_cm⁻¹": 662, "shift_cm⁻¹": -2.1}], "by_method_cm⁻¹": {"r²SCAN": 664, "HSE06": 664, "PBEsol": 641, "RPBE": 649}, "methods'_range_as_%_of_their_mean": 3.5}, {"r²SCAN_wavenumber_cm⁻¹": 655, "degeneracy": 1, "lies": "in the gap between the host's phonon bands, from 627 to 740 cm⁻¹", "shares_of_its_kinetic_energy": {"Si#1": 0.36, "Si#2": 0.23, "Si#3": 0.14, "Si#6": 0.06, "Si#8": 0.05}, "moves_for_a_longest_of_1": {"Si#1": "0.65 0.29 -0.70", "Si#2": "-0.67 -0.29 0.32", "Si#3": "-0.01 -0.06 0.62", "Si#4": "-0.14 -0.10 -0.10", "Si#6": "-0.07 0.06 0.41", "Si#7": "0.10 0.06 -0.11", "Si#8": "0.01 -0.05 -0.35"}, "changes_of_bonds_with_those_moves": {"Si#1–Si#2": 1.72, "Si#1–Si#3": -1.33, "Si#1–Si#4": -0.33, "Si#1–Si#6": -0.16}, "direction_of_Si#1's_move": "45° from the c axis", "isotopes_in_r²SCAN": [{"change": "³⁰Si in place of ²⁸Si at Si#1", "wavenumber_cm⁻¹": 647, "shift_cm⁻¹": -8.1}], "by_method_cm⁻¹": {"r²SCAN": 655, "HSE06": 655, "PBEsol": 632, "RPBE": 641}, "methods'_range_as_%_of_their_mean": 3.6}], "light_atoms_in_r²SCAN": [{"atom": "Si#1", "neighbours_Å": {"Si#2": 2.178, "Si#3": 2.181, "Si#4": 2.181, "Si#5": 2.339, "Si#6": 2.524}, "principal_axes": [{"axis": "0.70 0.03 0.72", "force_constant_eV/Å²": 26.9, "own_wavenumber_cm⁻¹": 512, "quartiles_cm⁻¹": [220, 560, 670]}, {"axis": "-0.68 -0.29 0.67", "force_constant_eV/Å²": 25.8, "own_wavenumber_cm⁻¹": 501, "quartiles_cm⁻¹": [230, 520, 660]}, {"axis": "-0.23 0.96 0.18", "force_constant_eV/Å²": 11.0, "own_wavenumber_cm⁻¹": 327, "quartiles_cm⁻¹": [230, 250, 400]}]}], "bonds_by_method_Å": {"mean from Si#1 to Si#2, Si#3 and Si#4": {"r²SCAN": 2.18, "HSE06": 2.185, "PBEsol": 2.19, "RPBE": 2.188}}, "host_crystal": {"primitive_cell_Å": ["3.0779 0.0000 0.0000", "-1.5390 2.6655 0.0000", "0.0000 0.0000 10.0772"], "supercell_matrices": {"96 sites": [[4, 2, 0], [-2, 2, 0], [1, 2, 1]]}}, "run_times": ["r²SCAN relaxation, force constants and local modes, in VASP, in the small cell (96 atoms): 2,324 s on 16 vCPUs (AMD EPYC).", "HSE06 relaxation and displacements, in VASP, in the small cell (96 atoms): 1,554 s on 32 vCPUs (AMD EPYC).", "PBEsol relaxation and displacements, in VASP, in the small cell (96 atoms): 215 s on 16 vCPUs (AMD EPYC).", "RPBE relaxation and displacements, in VASP, in the small cell (96 atoms): 344 s on 16 vCPUs (Intel Xeon).", "r²SCAN single point at another spin, in VASP, in the small cell (96 atoms): 83 s on 16 vCPUs (AMD EPYC)."]}